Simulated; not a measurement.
{"material": "P6₃mc CdS(0001)A on P-3m1 BaMg₂Bi₂(0001)", "family": "junctions of semiconductors and insulators", "design": {"substrate": "BaMg2Bi2", "film": "CdS", "fit": 1}, "method": "One abrupt interface between two stoichiometric slabs in vacuum, at 0 K, with the film strained to the substrate. Indices are on the axes of each space group's standard setting. Each crystal was relaxed beforehand in r²SCAN+rVV10 in VASP. The learned potential PET-MAD ranked its faces and endings, and with D3 chose the arrangement, and but for magnetic metals and some other magnets set the film's thinning and inner displacements and each slab's far face, which DFT holds as they are. r²SCAN+rVV10 in our DFT code (PAW, 480 eV, dipole correction) relaxed up to 6 Å on each side of the interface, and the same atoms of each slab alone, for up to three pairs of endings. The values are those of the pair with the highest work of separation less the cost of its two cuts, which is the potential's less what the bare slabs gain in DFT. Band edges are those of the unstrained bulk crystals in HSE06, plus any spin–orbit shift, lined up by the atoms' potentials in each slab's middle, and followed to the interface along any field there. The spin–orbit shifts of BaMg₂Bi₂ are HSE06's own, on that build. They're how far the whole zone's edges move, against the mean potential, when the coupling is turned on. The spin–orbit shifts of CdS are from r²SCAN in VASP.", "check_against_measurements": {"summary": "The valence offsets were compared with published measurements on 103 pairs, whatever face was measured, and the conduction offsets on 40, many of them derived from measured gaps. They were 0.91 and 0.93 eV off (root mean square). Half of the valence offsets were within 0.38 eV, but 19 missed by over 1 eV, and the worst by 3.9 eV. Sorted afterwards, those with a face that is said to be made neutral by a partly filled plane, or with a warning of a field, did no better than predicting no change, and those with a gap of over 6 eV were about 1.2 eV off. The work and the dipole are unchecked. About a fifth of the library was added after this comparison: most of its magnets, ordered alloys and semimetals, every crystal of over 24 atoms, and those with Pr, Nd or a noble gas.", "properties": {"valence offset": {"bar": "missed, with a mean error in a change of 0.92 eV, against a bar of 0.35 and 1.76 for predicting no change", "least_change_taken_as_resolved": "0.95 eV"}, "conduction offset": {"bar": "missed, with a mean error in a change of 0.70 eV, against a bar of 0.35 and 1.42 for predicting no change", "least_change_taken_as_resolved": "0.95 eV"}}}, "warnings": ["Nothing tests how far the two crystals would react in time, or whether this interface could be grown. Other faces, endings or oxygen contents can give very different values."], "caution": "Some of these results are doubtful; see the notes after them.", "substrate": {"formula": "BaMg2Bi2", "space_group": "P-3m1", "lattice_lengths_A": [4.86, 4.86, 8.248], "face": "(0001)", "cells_in_the_ending": 1, "outer_planes_before_relaxing": "Mg, Bi at 0.9 Å", "on_the_relaxed_bare_face": "each element's outermost atom lies at a depth of 0.0 Å for Mg, 0.6 Å for Bi and 2.9 Å for Ba", "hse06_gap_eV": 0.49, "r2scan_rvv10_gap_without_spin_orbit_coupling_eV": 1.05, "spin_orbit_coupling_included": true, "bare_ionisation_energy_eV": 3.51, "bare_electron_affinity_eV": 3.02}, "film": {"formula": "CdS", "space_group": "P6_3mc", "lattice_lengths_A": [4.149, 4.149, 6.761], "face": "(0001)A", "cells_in_the_ending": 4, "outer_planes_before_relaxing": "Cd₃, S₄ at 0.8 Å", "on_the_relaxed_bare_face": "each element's outermost atom lies at a depth of 0.0 Å for Cd and 0.0 Å for S", "note": "The lattice lengths are the unstrained crystal's, and the bare levels the strained film's.", "hse06_gap_eV": 2.19, "r2scan_rvv10_gap_without_spin_orbit_coupling_eV": 1.59, "spin_orbit_coupling_included": true, "bare_ionisation_energy_eV": 6.22, "bare_electron_affinity_eV": 4.02}, "fit": "4 cells of CdS(0001)A on 3 of BaMg₂Bi₂(0001), with [2-1-10] along [1-100], in 61.4 Å² and 101 atoms; the film is strained by +1.5% and +1.5% in the plane and −1.5% along its normal", "values": {"valence_offset_eV": -2.01, "conduction_offset_eV": -0.3, "work_of_separation_J_per_m2": 0.94, "shortest_distance_across_A": 2.59, "interface_dipole_eV": 0.7, "alignment": "staggered (type II), with the lower conduction edge in CdS and the higher valence edge in BaMg₂Bi₂"}, "standard_errors": {"work_of_separation_J_per_m2": 0.05, "valence_offset_eV": 0.04, "conduction_offset_eV": 0.04, "interface_dipole_eV": 0.17, "shortest_distance_across_A": 0.08}, "definitions": {"valence_offset_eV": "The film's valence edge less the substrate's.", "conduction_offset_eV": "The film's conduction edge less the substrate's.", "work_of_separation_J_per_m2": "The energy to part the interface into two relaxed slabs, with the film still strained.", "shortest_distance_across_A": "The shortest distance between an atom of the substrate and one of the film.", "interface_dipole_eV": "How far joining raises the film's levels against the substrate's, from where a common vacuum level puts them.", "standard_errors": "Rough allowances for tied endings, a field in a slab, charge in r²SCAN's bands or a semimetal's gap on the k-mesh. They aren't statistical, and leave out the method's own error."}, "search": ["the learned potential PET-MAD, with D3's dispersion, relaxed 32 placings of 2 pairs of endings, and has a work of separation of 0.98 J/m² for this one", "BaMg₂Bi₂ ends, before relaxing and in one cell of its face, in Mg, Bi at 0.9 Å", "CdS(0001)A is made neutral by a partly filled outer plane, and ends, before relaxing and in 4 cells of its face, in Cd₃, S₄ at 0.8 Å"], "other_endings": null, "bonding": "shortest distance across 2.59 Å (S–Mg, the film's atom first); contacts within 1.17 times their covalent radii and 0.7 Å of both atoms' shortest: S–Mg 6.5 per nm² at 2.59–2.66 Å, Cd–Bi 4.9 per nm² at 2.95–2.96 Å, Cd–Mg 6.5 per nm² at 3.22–3.30 Å", "structure": {"cell_A": [[0.0, 8.419, 0.0], [-7.291, -4.209, 0.0], [0.0, 0.0, 60.48]], "symbols": "Mg Bi Ba Bi Mg Mg Bi Ba Bi Mg Mg Bi Ba Bi Mg Mg Bi Ba Bi Mg Mg Bi Ba Bi Mg Mg Bi Ba Bi Mg Mg Bi Ba Bi Mg Mg Bi Ba Bi Mg Mg Bi Ba Bi Mg Cd S S S S Cd Cd Cd Cd S S S S Cd Cd Cd Cd S S S S Cd Cd Cd Cd S S S S Cd Cd Cd Cd S S S S Cd Cd Cd Cd S S S S Cd Cd Cd Cd S S S S Cd Cd Cd", "substrate_atoms": 45, "positions_from_the_learned_potential_A": [[-2.43, 1.41, 7.32], [-4.86, 2.81, 7.87], [-4.86, 0.0, 10.17], [-2.43, 1.4, 12.38], [-4.86, 2.81, 13.31], [-2.43, 1.4, 15.32], [-4.86, 2.81, 16.26], [-4.86, 0.0, 18.44], [-2.43, 1.4, 20.63], [-4.86, 2.81, 21.56], [-2.43, 1.4, 23.57], [-4.86, 2.81, 24.5], [-4.83, 0.02, 26.74], [-2.44, 1.32, 28.91], [-4.84, 2.81, 29.63], [-4.86, -2.8, 7.32], [-0.0, 2.81, 7.87], [-7.29, -4.21, 10.17], [-4.86, -2.81, 12.38], [0.0, 2.81, 13.31], [-4.86, -2.81, 15.32], [0.0, 2.81, 16.26], [0.0, 0.0, 18.44], [-4.86, -2.81, 20.63], [0.0, 2.81, 21.56], [-4.86, -2.81, 23.57], [0.0, 2.81, 24.5], [-0.01, 8.38, 26.72], [-4.79, 5.62, 28.87], [-7.29, -1.41, 29.22], [-0.0, 5.61, 7.32], [-2.43, -1.4, 7.87], [-2.43, 4.21, 10.17], [0.0, 5.61, 12.38], [-2.43, 7.02, 13.31], [0.0, 5.61, 15.32], [-2.43, 7.02, 16.26], [-2.43, 4.21, 18.44], [0.0, 5.61, 20.63], [-2.43, 7.02, 21.56], [0.0, 5.61, 23.57], [-2.43, 7.02, 24.5], [-2.45, 4.23, 26.72], [-0.05, 5.68, 28.93], [-2.29, 7.02, 31.09], [-7.2, -1.41, 53.16], [-1.09, 0.78, 52.24], [-1.07, 4.81, 52.24], [-4.78, 2.8, 52.43], [-4.88, -1.41, 52.24], [-2.34, 7.0, 51.67], [-2.56, 2.79, 51.35], [-5.88, 0.88, 51.35], [-5.89, 4.72, 51.35], [-2.34, 7.01, 49.06], [-2.35, 2.8, 48.84], [-5.98, 0.7, 48.84], [-5.98, 4.9, 48.84], [-1.13, 0.69, 48.15], [-1.13, 4.9, 48.15], [-4.77, 2.8, 48.15], [-4.77, -1.41, 48.15], [-1.13, 0.69, 45.6], [-1.13, 4.9, 45.6], [-4.77, 2.8, 45.6], [-4.77, -1.41, 45.6], [-2.34, 7.01, 44.82], [-2.34, 2.8, 44.82], [-5.99, 0.69, 44.82], [-5.99, 4.9, 44.82], [-2.34, 7.01, 42.27], [-2.34, 2.8, 42.27], [-5.99, 0.69, 42.27], [-5.99, 4.9, 42.27], [-1.13, 0.69, 41.48], [-1.13, 4.9, 41.48], [-4.77, 2.8, 41.48], [-4.77, -1.41, 41.48], [-1.13, 0.69, 38.94], [-1.13, 4.9, 38.94], [-4.77, 2.8, 38.94], [-4.77, -1.41, 38.94], [-2.34, 7.01, 38.15], [-2.34, 2.8, 38.15], [-5.99, 0.69, 38.15], [-5.99, 4.9, 38.15], [-2.33, 7.01, 35.63], [-2.35, 2.71, 35.59], [-6.06, 0.73, 35.58], [-5.91, 4.96, 35.58], [-1.05, 0.62, 34.86], [-1.22, 4.87, 34.87], [-4.78, 2.8, 34.89], [-4.73, -1.31, 34.84], [-0.98, 0.47, 32.32], [-1.42, 4.88, 32.33], [-4.81, 2.81, 32.25], [-4.62, -1.15, 32.3], [-2.28, 2.58, 31.6], [-6.24, 0.69, 31.59], [-5.86, -3.29, 31.59]], "relaxed_positions_A": [[-2.43, 1.41, 7.32], [-4.86, 2.81, 7.87], [-4.86, 0.0, 10.17], [-2.43, 1.4, 12.38], [-4.86, 2.81, 13.31], [-2.43, 1.4, 15.32], [-4.86, 2.81, 16.26], [-4.86, 0.0, 18.44], [-2.43, 1.4, 20.63], [-4.86, 2.81, 21.56], [-2.43, 1.4, 23.57], [-4.86, 2.81, 24.5], [-4.84, 0.02, 26.68], [-2.44, 1.33, 28.91], [-4.84, 2.81, 29.59], [-4.86, -2.8, 7.32], [-0.0, 2.81, 7.87], [-7.29, -4.21, 10.17], [-4.86, -2.81, 12.38], [0.0, 2.81, 13.31], [-4.86, -2.81, 15.32], [0.0, 2.81, 16.26], [0.0, 0.0, 18.44], [-4.86, -2.81, 20.63], [0.0, 2.81, 21.56], [-4.86, -2.81, 23.57], [0.0, 2.81, 24.5], [-0.0, 8.38, 26.68], [-4.79, 5.63, 28.88], [-7.28, -1.41, 29.22], [-0.0, 5.61, 7.32], [-2.43, -1.4, 7.87], [-2.43, 4.21, 10.17], [0.0, 5.61, 12.38], [-2.43, 7.02, 13.31], [0.0, 5.61, 15.32], [-2.43, 7.02, 16.26], [-2.43, 4.21, 18.44], [0.0, 5.61, 20.63], [-2.43, 7.02, 21.56], [0.0, 5.61, 23.57], [-2.43, 7.02, 24.5], [-2.45, 4.23, 26.68], [-0.04, 5.67, 28.93], [-2.31, 7.01, 31.17], [-7.2, -1.41, 53.19], [-1.09, 0.79, 52.27], [-1.07, 4.81, 52.27], [-4.78, 2.8, 52.46], [-4.88, -1.41, 52.27], [-2.34, 7.01, 51.69], [-2.56, 2.8, 51.38], [-5.88, 0.88, 51.38], [-5.89, 4.72, 51.38], [-2.34, 7.01, 49.09], [-2.35, 2.8, 48.87], [-5.98, 0.7, 48.87], [-5.98, 4.9, 48.87], [-1.13, 0.7, 48.17], [-1.13, 4.9, 48.17], [-4.77, 2.8, 48.17], [-4.77, -1.41, 48.17], [-1.13, 0.7, 45.62], [-1.13, 4.91, 45.62], [-4.77, 2.8, 45.62], [-4.77, -1.41, 45.62], [-2.34, 7.01, 44.84], [-2.34, 2.8, 44.84], [-5.99, 0.7, 44.84], [-5.99, 4.91, 44.84], [-2.34, 7.01, 42.29], [-2.34, 2.8, 42.29], [-5.99, 0.7, 42.29], [-5.99, 4.91, 42.29], [-1.13, 0.7, 41.51], [-1.13, 4.9, 41.51], [-4.77, 2.8, 41.51], [-4.77, -1.41, 41.51], [-1.13, 0.7, 38.96], [-1.13, 4.91, 38.96], [-4.77, 2.8, 38.96], [-4.77, -1.41, 38.96], [-2.34, 7.01, 38.18], [-2.34, 2.8, 38.18], [-5.99, 0.7, 38.18], [-5.99, 4.91, 38.18], [-2.34, 7.0, 35.68], [-2.35, 2.7, 35.63], [-6.06, 0.73, 35.63], [-5.92, 4.95, 35.63], [-1.06, 0.62, 34.86], [-1.23, 4.86, 34.87], [-4.79, 2.8, 34.87], [-4.74, -1.31, 34.86], [-0.98, 0.48, 32.34], [-1.42, 4.87, 32.35], [-4.81, 2.81, 32.25], [-4.63, -1.15, 32.34], [-2.28, 2.58, 31.58], [-6.24, 0.71, 31.58], [-5.85, -3.29, 31.59]], "largest_force_eV_per_A": 0.009}, "notes_on_the_results": {"warnings": ["The slab of CdS carries a field, by which its levels are put 0.23 eV higher at the interface than in its middle. The values are less sure for that.", "Alone, the slab of CdS has states deep in its gap, as a face that isn't fully reconstructed does. Its bare levels, the dipole and the work may therefore be far from a real surface's, and so may the line-up where the crystals hardly bond.", "The joined cell has rearranged, moving an atom of Mg in BaMg₂Bi₂ by 1.4 Å, and another search could end elsewhere.", "The comparison with measurements had no search of the whole zone, and took every spin–orbit shift from r²SCAN, so it doesn't test how the edges of BaMg₂Bi₂ are found here.", "Another pair of endings ties with the first, in this ranking or in the potential's alone, so its values could have come first."], "why_null": "Values of other_endings that aren't known to be sound are left out."}, "run_times": ["structure search with the learned potential PET-MAD and D3 (101 atoms): 222 s on 16 vCPUs (AMD EPYC).", "r²SCAN+rVV10 potentials and edges of a bulk crystal in our DFT code, 2 runs (4 to 5 atoms): 4 to 5 s each on 16 vCPUs (AMD EPYC, Intel Xeon).", "HSE06 band edges of a bulk crystal in our DFT code, 2 runs (4 to 5 atoms): 9 to 23 s each on 16 vCPUs (AMD EPYC, Intel Xeon).", "r²SCAN+rVV10 relaxation of a slab in our DFT code, 5 runs (45 to 101 atoms): 31 to 228 s each on 16 vCPUs (AMD EPYC).", "r²SCAN+rVV10 single point of a slab in our DFT code, 5 runs (45 to 101 atoms): 46 to 337 s each on 16 vCPUs (AMD EPYC).", "HSE06 band edges of BaMg₂Bi₂, at listed points and over the zone, in our DFT code (5 atoms): 14 s on 16 vCPUs (Intel Xeon).", "HSE06 band edges of BaMg₂Bi₂ over the zone, without and with spin–orbit coupling, each started from r²SCAN, in our DFT code (5 atoms): 392 s on 16 vCPUs (Intel Xeon).", "HSE06 band edges of CdS, at listed points and over the zone, in our DFT code (4 atoms): 12 s on 16 vCPUs (AMD EPYC)."]}